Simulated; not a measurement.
{"series": "Adsorption of the compounds SiX4 on Si(110), with one H on each top Si atom", "what_changes": "the ligands", "about": "These values are gathered from the members' own records, and the series may have further members that aren't given here. A pair of members is compared in the methods that have both. The methods disagree on it if two put it in opposite orders, each by more than any stated margin, and it's otherwise too close to tell if one is within that margin. Signs are counted likewise. A percentage is null where the mean size is within the margin. Agreement between methods doesn't show that they're right.", "quantities": [{"quantity": "adsorption energy, in eV", "methods_and_checks": ["Plane-wave PAW DFT, with one adsorbate in a periodic slab's cell. A learned potential proposed the poses, r²SCAN+rVV10 relaxed the best, and the other functionals took its lowest structure, which they relaxed again on metals and left as it was elsewhere, so another form may be lower in them. Each value is for the lowest structure found in which the adsorbate stays whole, counted from the clean slab and the free adsorbate, and is negative for binding. A member that reacted in every start, or in effect in its lowest structure, is missing. Reactions weren't searched for and no barrier was calculated, so a member with no remark on a lower product may be only metastable too. Members can also differ in their cell, as each one's coverage shows, and unlike surfaces in their slab's thickness and in how fully they're ended."], "members": [{"member": "SiH4", "note": "0.8 per nm²; no bond to the surface; its class is unchecked against measurements", "r²SCAN+rVV10": -0.15, "rev-vdW-DF2": -0.16, "RPBE-D3": -0.15, "HSE06-D3": -0.21, "ωB97M-V": -0.19}, {"member": "SiF4", "note": "0.8 per nm²; no bond to the surface; its class is unchecked against measurements", "r²SCAN+rVV10": -0.19, "rev-vdW-DF2": -0.15, "RPBE-D3": -0.15, "HSE06-D3": -0.21, "ωB97M-V": -0.2}, {"member": "SiCl4", "note": "0.8 per nm²; no bond to the surface; its class is unchecked against measurements", "r²SCAN+rVV10": -0.3, "rev-vdW-DF2": -0.3, "RPBE-D3": -0.3, "HSE06-D3": -0.42, "ωB97M-V": -0.37}, {"member": "SiMe4", "note": "0.8 per nm²; no bond to the surface; its class is unchecked against measurements", "r²SCAN+rVV10": -0.28, "rev-vdW-DF2": -0.29, "RPBE-D3": -0.3, "HSE06-D3": -0.37, "ωB97M-V": -0.34}, {"member": "Si(OEt)4", "note": "0.8 per nm²; no bond to the surface; its class is unchecked against measurements", "r²SCAN+rVV10": -0.6, "rev-vdW-DF2": -0.6, "RPBE-D3": -0.59, "HSE06-D3": -0.71, "ωB97M-V": -0.73}], "agreement": {"margin": 0.05, "all methods": {"on_each_member's_sign": {"agree": 5, "disagree": 0}, "on_each_pair's_order": {"agree": 8, "disagree": 0, "too_close_to_tell": 2}}, "rev-vdW-DF2 against r²SCAN+rVV10": {"on_each_member's_sign": {"agree": 5, "disagree": 0}, "on_each_pair's_order": {"agree": 8, "disagree": 0, "too_close_to_tell": 2}, "mean_difference": 0.004, "mean_absolute_difference_as_percent_of_the_mean_size": 3.9, "mean_absolute_difference_in_changes_between_members_as_percent_of_their_mean_size": 10.9}, "RPBE-D3 against r²SCAN+rVV10": {"on_each_member's_sign": {"agree": 5, "disagree": 0}, "on_each_pair's_order": {"agree": 8, "disagree": 0, "too_close_to_tell": 2}, "mean_difference": 0.006, "mean_absolute_difference_as_percent_of_the_mean_size": 4.6, "mean_absolute_difference_in_changes_between_members_as_percent_of_their_mean_size": 12.9}, "HSE06-D3 against r²SCAN+rVV10": {"on_each_member's_sign": {"agree": 5, "disagree": 0}, "on_each_pair's_order": {"agree": 8, "disagree": 0, "too_close_to_tell": 2}, "mean_difference": -0.08, "mean_absolute_difference_as_percent_of_the_mean_size": 26.3, "mean_absolute_difference_in_changes_between_members_as_percent_of_their_mean_size": 24.8}, "ωB97M-V against r²SCAN+rVV10": {"on_each_member's_sign": {"agree": 5, "disagree": 0}, "on_each_pair's_order": {"agree": 8, "disagree": 0, "too_close_to_tell": 2}, "mean_difference": -0.062, "mean_absolute_difference_as_percent_of_the_mean_size": 20.4, "mean_absolute_difference_in_changes_between_members_as_percent_of_their_mean_size": 26.7}}}]}